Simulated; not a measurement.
{"property": "segregation of a dopant, solute or vacancy to a planar fault", "host": "AlAs", "host_structure": "zinc-blende", "fault": "intrinsic stacking fault on (1 1 1)", "guest": "Ca on a site of Al, at a charge of −1", "series": ["Guests on sites of Al at the intrinsic stacking fault on (1 1 1) in zinc-blende AlAs"], "definition": "A segregation energy is that of the cell with the guest at a site, less that with it at the reference, 12.7 Å from the fault's middle. A negative one means that the fault binds the guest. The cell has a uniform background of opposite charge, and no free carriers. The record is for this charge alone, which needn't be the stable one. The fault is polar: in r²SCAN an electron's potential energy steps by +0.049 eV across it, as the height rises towards the cation face. So a negative guest lies 0.049 eV higher anywhere above the fault, until free carriers screen the step. Its energies are shifted to count from the crystal on the other side, with the repeated cell's own field taken out. Every method takes r²SCAN's step, so they agree more than they otherwise would.", "method": "r²SCAN, with plane waves and PAW, in a fixed periodic cell of 192 sites, in which the faults lie 26 Å apart and the guest 13.9 Å from its images. The learned potential PET-MAD, which knows no charge, relaxed 20 starts, with the guest or its neighbours pushed off each site. r²SCAN relaxed every atom, from each ideal site, shaken and without symmetry. The plane waves faded out smoothly about a cutoff of 390 eV, with Gaussian smearing of 0.01 eV, and energies are taken to zero width. The k-mesh was 2×2×1, shifted off Γ. The DFT code's search for lower electronic states ran on each final structure, and included magnetic ones. HSE06 and PBEsol repeated the main sites as single points on r²SCAN's structures, at 300 and 300 eV. The structures were scaled by 0.999 for PBEsol, which brings the pure host to that functional's own volume. There is no spin–orbit coupling, and no vibration or temperature. Neighbours are listed out to 3.00 Å, or to 1.22 times the nearest one's distance if that is more.", "known_errors": "No segregation energy has been checked against a measurement. Wider or longer cells moved ten guests' energies by 0.003 eV (3%) on average, and at most by 0.019. A search with about three times the starts, and harder shakes, changed one of 32 cases drawn at random by over 0.01 eV: an interstitial H, by 0.08. None of those guests had a lone pair.", "segregation_energy_on_the_site_nearest_the_fault's_middle_eV": {"r2SCAN": -0.132, "HSE06": -0.122, "PBEsol": -0.112}, "agreement": "The methods agree on the sign. They span 0.02, or 16% of their mean size.", "sites": [{"height_ang": 0.41, "segregation_energy_eV": {"r2SCAN": -0.132, "HSE06": -0.122, "PBEsol": -0.112}, "r2SCAN": {"without_the_guest": {"stacking": "hexagonal", "neighbours_ang": "3 As at 2.461, 1 As at 2.467", "bader_charge_e": 2.11}, "neighbours_ang": "3 As at 2.753, 1 As at 2.779", "move_off_the_site_ang": 0.11, "bader_charge_e": 1.42, "gap_on_a_mesh_that_misses_the_band_edges_eV": 1.82}}, {"height_ang": -2.88, "segregation_energy_eV": {"r2SCAN": -0.039, "HSE06": -0.043, "PBEsol": -0.04}, "r2SCAN": {"without_the_guest": {"stacking": "hexagonal", "neighbours_ang": "3 As at 2.461, 1 As at 2.467", "bader_charge_e": 2.11}, "neighbours_ang": "4 As at 2.744", "move_off_the_site_ang": 0.02, "bader_charge_e": 1.41, "gap_on_a_mesh_that_misses_the_band_edges_eV": 1.88}}, {"height_ang": 3.7, "segregation_energy_eV": {"r2SCAN": -0.071}, "r2SCAN": {"without_the_guest": {"stacking": "cubic", "neighbours_ang": "4 As at 2.459", "bader_charge_e": 2.11}, "neighbours_ang": "3 As at 2.750, 1 As at 2.779", "move_off_the_site_ang": 0.12, "bader_charge_e": 1.42, "gap_on_a_mesh_that_misses_the_band_edges_eV": 1.82}}, {"height_ang": 10.25, "segregation_energy_eV": {"r2SCAN": 0.049}, "r2SCAN": {"without_the_guest": {"stacking": "cubic", "neighbours_ang": "4 As at 2.459", "bader_charge_e": 2.11}, "neighbours_ang": "4 As at 2.744", "move_off_the_site_ang": 0.03, "bader_charge_e": 1.41, "gap_on_a_mesh_that_misses_the_band_edges_eV": 1.91}}, {"height_ang": -12.72, "role": "the reference", "stands_at_eV": 0.0, "r2SCAN": {"without_the_guest": {"stacking": "cubic", "neighbours_ang": "4 As at 2.459", "bader_charge_e": 2.11}, "neighbours_ang": "4 As at 2.744", "move_off_the_site_ang": 0.03, "bader_charge_e": 1.41, "gap_on_a_mesh_that_misses_the_band_edges_eV": 1.95}}], "clean_fault_r2SCAN": {"energy_mJ_per_m2": 27.0, "expansion_along_the_normal_ang": 0.024, "volume_for_each_site_ang3": 22.91}, "perfect_crystal_r2SCAN": {"space_group": "F-43m (216)", "unstrained_cell_to_which_the_indices_refer": {"a_ang": 5.679, "b_ang": 5.679, "c_ang": 5.679, "alpha": 90.0, "beta": 90.0, "gamma": 90.0}, "bulk_modulus_at_fixed_shape_and_sites_GPa": 76, "unstrained_gap_eV": 1.81}, "structures_r2SCAN": {"about": "The atoms are those nearest the guest, in Å from it, with z along the fault's normal.", "cell_ang": [[12.047, -6.955, 0.0], [0.0, 13.91, 0.0], [0.0, 0.0, 26.253]], "at_a_height_of_0.41_ang": ["Ca 0.000 0.000 0.000", "As -2.277 -1.314 -0.817", "As 0.001 2.630 -0.817", "As 2.278 -1.314 -0.817", "As 0.001 0.001 2.779", "As 0.000 0.000 -3.947", "Al -2.060 -1.190 -3.204", "Al 0.001 2.379 -3.203", "Al 2.061 -1.189 -3.203", "Al -2.062 -3.516 0.099", "Al 2.063 -3.516 0.099", "Al -4.076 -0.027 0.099", "Al -2.013 3.544 0.100", "Al 2.015 3.544 0.100", "Al 4.077 -0.027 0.100", "Al -2.002 -1.156 3.442", "Al 0.001 2.314 3.443", "Al 2.004 -1.156 3.442"], "at_the_reference": ["Ca 0.000 0.000 0.000", "As 2.228 1.286 -0.951", "As 0.000 -2.573 -0.951", "As -2.228 1.286 -0.951", "As 0.001 0.000 2.746", "Al -2.018 -1.165 3.317", "Al 2.019 -1.165 3.317", "Al 0.000 2.330 3.317", "Al -4.063 0.029 -0.053", "Al -2.056 3.504 -0.053", "Al 2.058 3.504 -0.053", "Al 4.064 0.029 -0.053", "Al -2.006 -3.534 -0.053", "Al 2.007 -3.533 -0.053", "Al 0.001 -2.375 -3.341", "Al -2.056 1.187 -3.341", "Al 2.057 1.188 -3.341"]}, "run_times": ["r²SCAN relaxation of the perfect crystal, in the DFT code (2 atoms): 7 s on 8 vCPUs (AMD EPYC).", "r²SCAN relaxation of a fault, with single points of it and of the perfect crystal, in the DFT code, 2 runs (16 to 28 atoms): 43 to 103 s each on 16 vCPUs (AMD EPYC).", "a search of a guest's sites and forms on the learned potential PET-MAD (192 atoms): 148 s on 16 vCPUs (AMD EPYC).", "r²SCAN runs of the wide cell without a guest, in the DFT code, 2 runs (192 atoms): 30 to 117 s each on 16 vCPUs (AMD EPYC, Intel Xeon).", "r²SCAN relaxation and single point of a guest at one site, in the DFT code, 5 runs (192 atoms): 315 to 644 s each on 16 vCPUs (AMD EPYC, Intel Xeon).", "HSE06 single points on r²SCAN's structures, in the DFT code (192 atoms): 50 s on one H100.", "PBEsol search for the perfect crystal's volume, in the DFT code (2 atoms): 4 s on 8 vCPUs (AMD EPYC).", "PBEsol single points on r²SCAN's structures, in the DFT code, 3 runs (192 atoms): 126 to 154 s each on 16 vCPUs (AMD EPYC, Intel Xeon, Intel Xeon 6975P-C)."]}